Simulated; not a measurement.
{"series": "Thermal ALD from Ti(CH3)Cl3 and AlI3 and then H2", "what_changes": "the film or its face", "about": "These values are gathered from the members' own records, and the series may have further members that aren't given here. A pair of members is compared in the methods that have both. The methods disagree on it if two put it in opposite orders, each by more than any stated margin, and it's otherwise too close to tell if one is within that margin. Signs are counted likewise. A percentage is null where the mean size is within the margin. Agreement between methods doesn't show that they're right.", "quantities": [{"quantity": "the lowest temperature at which the precursor by itself goes on depositing its metal, or a carbide, nitride, oxide or phosphide of it, in K", "methods_and_checks": ["Our own mean-field simulations of thermal ALD on one face of the film, every 25 °C from 50 to 650 °C, with rate constants from plane-wave DFT: rev-vdW-DF2's structures and vibrations, and each functional's single points. Doses are 10 Pa of the precursor for 2 s and 100 Pa of each co-reactant for 10 s. optB88-vdW is close kin to rev-vdW-DF2, and RPBE has no dispersion, which can give a molecule a false barrier to landing. The model has only the film's own surface and buries free carbon only where a quantity says so, so it can miss the decomposition that ends a real window. It assumes that by-products never return, so that an uphill cycle can run, that a dose of Si or B limits itself, and that just one layer of a compound film can react in a cycle, and mixes freely. It also assumes that H and a co-reactant's own species don't crowd the precursor's, though in DFT's layers they do. Many windows rest on that, so a note gives rev-vdW-DF2's value with shared crowding where it differs. Each cycle has its own list of steps, whose choice can change a carbon-bearing precursor's growth hundreds of times, and decide whether there is any. A full layer can jam, since a step's products need their whole size in it, which can give a false lack of growth. Growth can be very sensitive to those sizes: making one residue 7% smaller cut one cycle's a hundredfold, and giving fragments that differ only in H their own sizes, in place of one, moved some onsets by over 200 K, in several functionals alike. Growth counts as the film's where it's near its composition, the precursor doesn't go on depositing with its residues, and no one foreign solid stays favoured, with over one atom a nm² of its foreign elements on the face, through all the doses (in unlimited growth, the precursor's) of the last cycle, or of most of the last ones where they swing. One usually is after some dose, so a real film may be impure. Growth doesn't count as self-limited where a longer dose of the precursor, or of a co-reactant with Al or Zn, was found to raise the deposit steeply, to several layers. All four functionals put every checked deposition from a halide, a carbonyl or RuO4 too far uphill, by about half of its enthalpy's mean size, so a lack of growth, or etching, may be false even where they agree. This model missed our pass mark against published processes (70% of each outcome right, and temperatures within 50 K, better than guessing their median and 75% in order). So did an earlier version, whose cases guided its changes. It ran at its own doses, on flat faces, and is fitted to no case, but wasn't built blind to any. Growth counted, self-limited or not, at any temperature that the paper tried, unless one foreign solid stayed favoured. The figures are rev-vdW-DF2's. Its new cases are too few for a pass. Of 6 processes that grew the metal, it grew it in 3, but all of those are just old cases with one more dose. In 6 that grew an oxide or a nitride, it grew no metal, but nothing else either. For 7 precursors, its temperatures of decomposition were a mean 219 K from the published ones (42% of the absolute temperature; +162 K with its sign), or 120 K (23%; +40 K) if their carbon can become graphite, against 85 K for guessing their median. Many of the published ones are only upper bounds, and one is disputed. On the old cases, which are no test of the changes, it grew the metal in 19 of the 24 that did (RPBE in 4, and rev-vdW-DF2 in 2 if every adsorbate crowds every other), and wrongly in 3 of the 11 that didn't. It was off by 78 K (16%; +58 K) in 18 lowest reported temperatures of growth, against 47 K for guessing, and by 267 K (50%; +255 K) in 8 of decomposition, or 126 K (24%; +37 K) with graphite, against 86 K. Temperatures outside 50 to 650 °C count as those ends, and without graphite 9 of the 15 precursors didn't decompose below 650 °C. Most of the processes that grew the metal burn the ligands of Ru, Rh or Ir, and none confirms the model's growth from a chloride, or of a silicide or an aluminide. The model also missed our pass mark on published processes for Co, Cu, Ni, Pt, W and four nitrides, with no silicide or aluminide among them. They were listed beforehand, but the model was then changed after runs on closely related cycles, and a few weren't calculated. In rev-vdW-DF2 it grew the metal in 13 of 15 that did (7 if every adsorbate crowds every other, and 4 in RPBE), though two of those were only a Cu precursor's own decomposition. The count stayed at 13 until more of nitrogen's steps were added, which made it 14, but that came after these results had been seen, so the gain is no test. It grew the metal in just 2 of 12 more that had been set aside as poorer tests. It grew a conducting nitride in 2 of 10 that did, and only from 450 °C. Of 28 that gave an oxide, another nitride or nothing, it wrongly grew the conductor in 11 (4 with that crowding), and nothing in 14. With O₂ or O₃ as the only co-reactant, all 12 processes of Co, Cu, Ni and W really gave oxides, but it gave the metal in 7. It was off by a mean 122 K (23% of the absolute temperature; +89 K with its sign) in 11 lowest reported temperatures of growth, most of all on the nitrides, against 79 K for guessing their median. In 11 temperatures of decomposition, many only bounds and none on Cu or Ni, it was off by 264 K (51%; +264 K), or 135 K (26%; +84 K) with graphite, against 66 K. Those figures count as 650 °C the 2 that didn't grow below that, and the 7 that didn't decompose (1 with graphite)."], "members": [{"member": "Al₃Ti(110)", "note": "With shared crowding, 448 K. Any metal from the precursor by itself grows at this compound face's rates, though it would soon cover the face, so such growth may be false. The precursor's carbon has no sink in the model's main runs, so any that stays shuts the face, and limits the growth by assumption. A lack of deposition by the precursor alone, or a window's upper end, is therefore no sign that it's stable. In the other limit, if its carbon can also become graphite with no barrier, which may be too easy, the precursor alone first goes on depositing at 125 °C in rev-vdW-DF2. Only bare C atoms and chains become graphite, so any other fragments can jam the face, and delay that by over 100 K. TiCl3 leaves as fast as its vapour pressure in the model allows at 200 to 225 °C in r²SCAN+rVV10; 225 °C in optB88-vdW. That rate is an upper bound, and the pressure can be several powers of ten off, so any etching, onset or end of growth there is unsure. Near or below the simulated amounts of C*, DFT's layers rebuild the face or react, so their saturation is unsure, and a real face may go on reacting.", "r²SCAN+rVV10": 498.0, "optB88-vdW": 548.0}, {"member": "γ-TiAl(110)", "note": "No temperature can be given in rev-vdW-DF2 and optB88-vdW. With shared crowding, 523 K. Any metal from the precursor by itself grows at this compound face's rates, though it would soon cover the face, so such growth may be false. The precursor's carbon has no sink in the model's main runs, so any that stays shuts the face, and limits the growth by assumption. A lack of deposition by the precursor alone, or a window's upper end, is therefore no sign that it's stable. In the other limit, if its carbon can also become graphite with no barrier, which may be too easy, the precursor alone first goes on depositing at 175 °C in rev-vdW-DF2. Only bare C atoms and chains become graphite, so any other fragments can jam the face, and delay that by over 100 K. TiCl3 leaves as fast as its vapour pressure in the model allows at 200 °C in r²SCAN+rVV10. That rate is an upper bound, and the pressure can be several powers of ten off, so any etching, onset or end of growth there is unsure. Near or below the simulated amounts of C*, DFT's layers rebuild the face or react, so their saturation is unsure, and a real face may go on reacting."}]}, {"quantity": "the lowest temperature at which one dose of the precursor by itself leaves a C atom a nm² in broken ligands, in K", "methods_and_checks": ["Our own mean-field simulations of thermal ALD on one face of the film, every 25 °C from 50 to 650 °C, with rate constants from plane-wave DFT: rev-vdW-DF2's structures and vibrations, and each functional's single points. Doses are 10 Pa of the precursor for 2 s and 100 Pa of each co-reactant for 10 s. optB88-vdW is close kin to rev-vdW-DF2, and RPBE has no dispersion, which can give a molecule a false barrier to landing. The model has only the film's own surface and buries free carbon only where a quantity says so, so it can miss the decomposition that ends a real window. It assumes that by-products never return, so that an uphill cycle can run, that a dose of Si or B limits itself, and that just one layer of a compound film can react in a cycle, and mixes freely. It also assumes that H and a co-reactant's own species don't crowd the precursor's, though in DFT's layers they do. Many windows rest on that, so a note gives rev-vdW-DF2's value with shared crowding where it differs. Each cycle has its own list of steps, whose choice can change a carbon-bearing precursor's growth hundreds of times, and decide whether there is any. A full layer can jam, since a step's products need their whole size in it, which can give a false lack of growth. Growth can be very sensitive to those sizes: making one residue 7% smaller cut one cycle's a hundredfold, and giving fragments that differ only in H their own sizes, in place of one, moved some onsets by over 200 K, in several functionals alike. Growth counts as the film's where it's near its composition, the precursor doesn't go on depositing with its residues, and no one foreign solid stays favoured, with over one atom a nm² of its foreign elements on the face, through all the doses (in unlimited growth, the precursor's) of the last cycle, or of most of the last ones where they swing. One usually is after some dose, so a real film may be impure. Growth doesn't count as self-limited where a longer dose of the precursor, or of a co-reactant with Al or Zn, was found to raise the deposit steeply, to several layers. All four functionals put every checked deposition from a halide, a carbonyl or RuO4 too far uphill, by about half of its enthalpy's mean size, so a lack of growth, or etching, may be false even where they agree. This model missed our pass mark against published processes (70% of each outcome right, and temperatures within 50 K, better than guessing their median and 75% in order). So did an earlier version, whose cases guided its changes. It ran at its own doses, on flat faces, and is fitted to no case, but wasn't built blind to any. Growth counted, self-limited or not, at any temperature that the paper tried, unless one foreign solid stayed favoured. The figures are rev-vdW-DF2's. Its new cases are too few for a pass. Of 6 processes that grew the metal, it grew it in 3, but all of those are just old cases with one more dose. In 6 that grew an oxide or a nitride, it grew no metal, but nothing else either. For 7 precursors, its temperatures of decomposition were a mean 219 K from the published ones (42% of the absolute temperature; +162 K with its sign), or 120 K (23%; +40 K) if their carbon can become graphite, against 85 K for guessing their median. Many of the published ones are only upper bounds, and one is disputed. On the old cases, which are no test of the changes, it grew the metal in 19 of the 24 that did (RPBE in 4, and rev-vdW-DF2 in 2 if every adsorbate crowds every other), and wrongly in 3 of the 11 that didn't. It was off by 78 K (16%; +58 K) in 18 lowest reported temperatures of growth, against 47 K for guessing, and by 267 K (50%; +255 K) in 8 of decomposition, or 126 K (24%; +37 K) with graphite, against 86 K. Temperatures outside 50 to 650 °C count as those ends, and without graphite 9 of the 15 precursors didn't decompose below 650 °C. Most of the processes that grew the metal burn the ligands of Ru, Rh or Ir, and none confirms the model's growth from a chloride, or of a silicide or an aluminide. The model also missed our pass mark on published processes for Co, Cu, Ni, Pt, W and four nitrides, with no silicide or aluminide among them. They were listed beforehand, but the model was then changed after runs on closely related cycles, and a few weren't calculated. In rev-vdW-DF2 it grew the metal in 13 of 15 that did (7 if every adsorbate crowds every other, and 4 in RPBE), though two of those were only a Cu precursor's own decomposition. The count stayed at 13 until more of nitrogen's steps were added, which made it 14, but that came after these results had been seen, so the gain is no test. It grew the metal in just 2 of 12 more that had been set aside as poorer tests. It grew a conducting nitride in 2 of 10 that did, and only from 450 °C. Of 28 that gave an oxide, another nitride or nothing, it wrongly grew the conductor in 11 (4 with that crowding), and nothing in 14. With O₂ or O₃ as the only co-reactant, all 12 processes of Co, Cu, Ni and W really gave oxides, but it gave the metal in 7. It was off by a mean 122 K (23% of the absolute temperature; +89 K with its sign) in 11 lowest reported temperatures of growth, most of all on the nitrides, against 79 K for guessing their median. In 11 temperatures of decomposition, many only bounds and none on Cu or Ni, it was off by 264 K (51%; +264 K), or 135 K (26%; +84 K) with graphite, against 66 K. Those figures count as 650 °C the 2 that didn't grow below that, and the 7 that didn't decompose (1 with graphite)."], "members": [{"member": "Al₃Ti(110)", "note": "None up to 923 K in RPBE. Any metal from the precursor by itself grows at this compound face's rates, though it would soon cover the face, so such growth may be false. The precursor's carbon has no sink in the model's main runs, so any that stays shuts the face, and limits the growth by assumption. A lack of deposition by the precursor alone, or a window's upper end, is therefore no sign that it's stable. In the other limit, if its carbon can also become graphite with no barrier, which may be too easy, the precursor alone first goes on depositing at 125 °C in rev-vdW-DF2. Only bare C atoms and chains become graphite, so any other fragments can jam the face, and delay that by over 100 K. TiCl3 leaves as fast as its vapour pressure in the model allows at 200 to 225 °C in r²SCAN+rVV10; 225 °C in optB88-vdW. That rate is an upper bound, and the pressure can be several powers of ten off, so any etching, onset or end of growth there is unsure. Near or below the simulated amounts of C*, DFT's layers rebuild the face or react, so their saturation is unsure, and a real face may go on reacting."}, {"member": "γ-TiAl(110)", "note": "Any metal from the precursor by itself grows at this compound face's rates, though it would soon cover the face, so such growth may be false. The precursor's carbon has no sink in the model's main runs, so any that stays shuts the face, and limits the growth by assumption. A lack of deposition by the precursor alone, or a window's upper end, is therefore no sign that it's stable. In the other limit, if its carbon can also become graphite with no barrier, which may be too easy, the precursor alone first goes on depositing at 175 °C in rev-vdW-DF2. Only bare C atoms and chains become graphite, so any other fragments can jam the face, and delay that by over 100 K. TiCl3 leaves as fast as its vapour pressure in the model allows at 200 °C in r²SCAN+rVV10. That rate is an upper bound, and the pressure can be several powers of ten off, so any etching, onset or end of growth there is unsure. Near or below the simulated amounts of C*, DFT's layers rebuild the face or react, so their saturation is unsure, and a real face may go on reacting."}]}, {"quantity": "the lowest temperature at which the precursor by itself goes on depositing if its carbon can also become graphite with no barrier, in K", "methods_and_checks": ["Our own mean-field simulations of thermal ALD on one face of the film, every 25 °C from 50 to 650 °C, with rate constants from plane-wave DFT: rev-vdW-DF2's structures and vibrations, and each functional's single points. Doses are 10 Pa of the precursor for 2 s and 100 Pa of each co-reactant for 10 s. optB88-vdW is close kin to rev-vdW-DF2, and RPBE has no dispersion, which can give a molecule a false barrier to landing. The model has only the film's own surface and buries free carbon only where a quantity says so, so it can miss the decomposition that ends a real window. It assumes that by-products never return, so that an uphill cycle can run, that a dose of Si or B limits itself, and that just one layer of a compound film can react in a cycle, and mixes freely. It also assumes that H and a co-reactant's own species don't crowd the precursor's, though in DFT's layers they do. Many windows rest on that, so a note gives rev-vdW-DF2's value with shared crowding where it differs. Each cycle has its own list of steps, whose choice can change a carbon-bearing precursor's growth hundreds of times, and decide whether there is any. A full layer can jam, since a step's products need their whole size in it, which can give a false lack of growth. Growth can be very sensitive to those sizes: making one residue 7% smaller cut one cycle's a hundredfold, and giving fragments that differ only in H their own sizes, in place of one, moved some onsets by over 200 K, in several functionals alike. Growth counts as the film's where it's near its composition, the precursor doesn't go on depositing with its residues, and no one foreign solid stays favoured, with over one atom a nm² of its foreign elements on the face, through all the doses (in unlimited growth, the precursor's) of the last cycle, or of most of the last ones where they swing. One usually is after some dose, so a real film may be impure. Growth doesn't count as self-limited where a longer dose of the precursor, or of a co-reactant with Al or Zn, was found to raise the deposit steeply, to several layers. All four functionals put every checked deposition from a halide, a carbonyl or RuO4 too far uphill, by about half of its enthalpy's mean size, so a lack of growth, or etching, may be false even where they agree. This model missed our pass mark against published processes (70% of each outcome right, and temperatures within 50 K, better than guessing their median and 75% in order). So did an earlier version, whose cases guided its changes. It ran at its own doses, on flat faces, and is fitted to no case, but wasn't built blind to any. Growth counted, self-limited or not, at any temperature that the paper tried, unless one foreign solid stayed favoured. The figures are rev-vdW-DF2's. Its new cases are too few for a pass. Of 6 processes that grew the metal, it grew it in 3, but all of those are just old cases with one more dose. In 6 that grew an oxide or a nitride, it grew no metal, but nothing else either. For 7 precursors, its temperatures of decomposition were a mean 219 K from the published ones (42% of the absolute temperature; +162 K with its sign), or 120 K (23%; +40 K) if their carbon can become graphite, against 85 K for guessing their median. Many of the published ones are only upper bounds, and one is disputed. On the old cases, which are no test of the changes, it grew the metal in 19 of the 24 that did (RPBE in 4, and rev-vdW-DF2 in 2 if every adsorbate crowds every other), and wrongly in 3 of the 11 that didn't. It was off by 78 K (16%; +58 K) in 18 lowest reported temperatures of growth, against 47 K for guessing, and by 267 K (50%; +255 K) in 8 of decomposition, or 126 K (24%; +37 K) with graphite, against 86 K. Temperatures outside 50 to 650 °C count as those ends, and without graphite 9 of the 15 precursors didn't decompose below 650 °C. Most of the processes that grew the metal burn the ligands of Ru, Rh or Ir, and none confirms the model's growth from a chloride, or of a silicide or an aluminide. The model also missed our pass mark on published processes for Co, Cu, Ni, Pt, W and four nitrides, with no silicide or aluminide among them. They were listed beforehand, but the model was then changed after runs on closely related cycles, and a few weren't calculated. In rev-vdW-DF2 it grew the metal in 13 of 15 that did (7 if every adsorbate crowds every other, and 4 in RPBE), though two of those were only a Cu precursor's own decomposition. The count stayed at 13 until more of nitrogen's steps were added, which made it 14, but that came after these results had been seen, so the gain is no test. It grew the metal in just 2 of 12 more that had been set aside as poorer tests. It grew a conducting nitride in 2 of 10 that did, and only from 450 °C. Of 28 that gave an oxide, another nitride or nothing, it wrongly grew the conductor in 11 (4 with that crowding), and nothing in 14. With O₂ or O₃ as the only co-reactant, all 12 processes of Co, Cu, Ni and W really gave oxides, but it gave the metal in 7. It was off by a mean 122 K (23% of the absolute temperature; +89 K with its sign) in 11 lowest reported temperatures of growth, most of all on the nitrides, against 79 K for guessing their median. In 11 temperatures of decomposition, many only bounds and none on Cu or Ni, it was off by 264 K (51%; +264 K), or 135 K (26%; +84 K) with graphite, against 66 K. Those figures count as 650 °C the 2 that didn't grow below that, and the 7 that didn't decompose (1 with graphite)."], "members": [{"member": "Al₃Ti(110)", "note": "Any metal from the precursor by itself grows at this compound face's rates, though it would soon cover the face, so such growth may be false. The precursor's carbon has no sink in the model's main runs, so any that stays shuts the face, and limits the growth by assumption. A lack of deposition by the precursor alone, or a window's upper end, is therefore no sign that it's stable. In the other limit, if its carbon can also become graphite with no barrier, which may be too easy, the precursor alone first goes on depositing at 125 °C in rev-vdW-DF2. Only bare C atoms and chains become graphite, so any other fragments can jam the face, and delay that by over 100 K. TiCl3 leaves as fast as its vapour pressure in the model allows at 200 to 225 °C in r²SCAN+rVV10; 225 °C in optB88-vdW. That rate is an upper bound, and the pressure can be several powers of ten off, so any etching, onset or end of growth there is unsure. Near or below the simulated amounts of C*, DFT's layers rebuild the face or react, so their saturation is unsure, and a real face may go on reacting."}, {"member": "γ-TiAl(110)", "note": "With shared crowding, 498 K. Any metal from the precursor by itself grows at this compound face's rates, though it would soon cover the face, so such growth may be false. The precursor's carbon has no sink in the model's main runs, so any that stays shuts the face, and limits the growth by assumption. A lack of deposition by the precursor alone, or a window's upper end, is therefore no sign that it's stable. In the other limit, if its carbon can also become graphite with no barrier, which may be too easy, the precursor alone first goes on depositing at 175 °C in rev-vdW-DF2. Only bare C atoms and chains become graphite, so any other fragments can jam the face, and delay that by over 100 K. TiCl3 leaves as fast as its vapour pressure in the model allows at 200 °C in r²SCAN+rVV10. That rate is an upper bound, and the pressure can be several powers of ten off, so any etching, onset or end of growth there is unsure. Near or below the simulated amounts of C*, DFT's layers rebuild the face or react, so their saturation is unsure, and a real face may go on reacting.", "rev-vdW-DF2": 448.0, "optB88-vdW": 448.0}]}, {"quantity": "the width of the film's window of self-limited growth up to 400 °C, in K (25 for each temperature in it)", "methods_and_checks": ["Our own mean-field simulations of thermal ALD on one face of the film, every 25 °C from 50 to 650 °C, with rate constants from plane-wave DFT: rev-vdW-DF2's structures and vibrations, and each functional's single points. Doses are 10 Pa of the precursor for 2 s and 100 Pa of each co-reactant for 10 s. optB88-vdW is close kin to rev-vdW-DF2, and RPBE has no dispersion, which can give a molecule a false barrier to landing. The model has only the film's own surface and buries free carbon only where a quantity says so, so it can miss the decomposition that ends a real window. It assumes that by-products never return, so that an uphill cycle can run, that a dose of Si or B limits itself, and that just one layer of a compound film can react in a cycle, and mixes freely. It also assumes that H and a co-reactant's own species don't crowd the precursor's, though in DFT's layers they do. Many windows rest on that, so a note gives rev-vdW-DF2's value with shared crowding where it differs. Each cycle has its own list of steps, whose choice can change a carbon-bearing precursor's growth hundreds of times, and decide whether there is any. A full layer can jam, since a step's products need their whole size in it, which can give a false lack of growth. Growth can be very sensitive to those sizes: making one residue 7% smaller cut one cycle's a hundredfold, and giving fragments that differ only in H their own sizes, in place of one, moved some onsets by over 200 K, in several functionals alike. Growth counts as the film's where it's near its composition, the precursor doesn't go on depositing with its residues, and no one foreign solid stays favoured, with over one atom a nm² of its foreign elements on the face, through all the doses (in unlimited growth, the precursor's) of the last cycle, or of most of the last ones where they swing. One usually is after some dose, so a real film may be impure. Growth doesn't count as self-limited where a longer dose of the precursor, or of a co-reactant with Al or Zn, was found to raise the deposit steeply, to several layers. All four functionals put every checked deposition from a halide, a carbonyl or RuO4 too far uphill, by about half of its enthalpy's mean size, so a lack of growth, or etching, may be false even where they agree. This model missed our pass mark against published processes (70% of each outcome right, and temperatures within 50 K, better than guessing their median and 75% in order). So did an earlier version, whose cases guided its changes. It ran at its own doses, on flat faces, and is fitted to no case, but wasn't built blind to any. Growth counted, self-limited or not, at any temperature that the paper tried, unless one foreign solid stayed favoured. The figures are rev-vdW-DF2's. Its new cases are too few for a pass. Of 6 processes that grew the metal, it grew it in 3, but all of those are just old cases with one more dose. In 6 that grew an oxide or a nitride, it grew no metal, but nothing else either. For 7 precursors, its temperatures of decomposition were a mean 219 K from the published ones (42% of the absolute temperature; +162 K with its sign), or 120 K (23%; +40 K) if their carbon can become graphite, against 85 K for guessing their median. Many of the published ones are only upper bounds, and one is disputed. On the old cases, which are no test of the changes, it grew the metal in 19 of the 24 that did (RPBE in 4, and rev-vdW-DF2 in 2 if every adsorbate crowds every other), and wrongly in 3 of the 11 that didn't. It was off by 78 K (16%; +58 K) in 18 lowest reported temperatures of growth, against 47 K for guessing, and by 267 K (50%; +255 K) in 8 of decomposition, or 126 K (24%; +37 K) with graphite, against 86 K. Temperatures outside 50 to 650 °C count as those ends, and without graphite 9 of the 15 precursors didn't decompose below 650 °C. Most of the processes that grew the metal burn the ligands of Ru, Rh or Ir, and none confirms the model's growth from a chloride, or of a silicide or an aluminide. The model also missed our pass mark on published processes for Co, Cu, Ni, Pt, W and four nitrides, with no silicide or aluminide among them. They were listed beforehand, but the model was then changed after runs on closely related cycles, and a few weren't calculated. In rev-vdW-DF2 it grew the metal in 13 of 15 that did (7 if every adsorbate crowds every other, and 4 in RPBE), though two of those were only a Cu precursor's own decomposition. The count stayed at 13 until more of nitrogen's steps were added, which made it 14, but that came after these results had been seen, so the gain is no test. It grew the metal in just 2 of 12 more that had been set aside as poorer tests. It grew a conducting nitride in 2 of 10 that did, and only from 450 °C. Of 28 that gave an oxide, another nitride or nothing, it wrongly grew the conductor in 11 (4 with that crowding), and nothing in 14. With O₂ or O₃ as the only co-reactant, all 12 processes of Co, Cu, Ni and W really gave oxides, but it gave the metal in 7. It was off by a mean 122 K (23% of the absolute temperature; +89 K with its sign) in 11 lowest reported temperatures of growth, most of all on the nitrides, against 79 K for guessing their median. In 11 temperatures of decomposition, many only bounds and none on Cu or Ni, it was off by 264 K (51%; +264 K), or 135 K (26%; +84 K) with graphite, against 66 K. Those figures count as 650 °C the 2 that didn't grow below that, and the 7 that didn't decompose (1 with graphite)."], "members": [{"member": "Al₃Ti(110)", "note": "Any metal from the precursor by itself grows at this compound face's rates, though it would soon cover the face, so such growth may be false. The precursor's carbon has no sink in the model's main runs, so any that stays shuts the face, and limits the growth by assumption. A lack of deposition by the precursor alone, or a window's upper end, is therefore no sign that it's stable. In the other limit, if its carbon can also become graphite with no barrier, which may be too easy, the precursor alone first goes on depositing at 125 °C in rev-vdW-DF2. Only bare C atoms and chains become graphite, so any other fragments can jam the face, and delay that by over 100 K. No calculated solid limits how fast AlHI2 can leave, so that volatility is assumed. TiCl3 leaves as fast as its vapour pressure in the model allows at 200 to 225 °C in r²SCAN+rVV10; 225 °C in optB88-vdW. That rate is an upper bound, and the pressure can be several powers of ten off, so any etching, onset or end of growth there is unsure. Up to 400 °C the film is etched as TiI4 (which is assumed to be as volatile as TiBr4) in only some functionals (275 to 400 °C in optB88-vdW; 325 to 400 °C in RPBE), so that may be their error. In rev-vdW-DF2 at 175 °C a dose converts or removes nearly all of the main solid in the one layer within reach, so with a deeper reach it might go on. Near or below the simulated amounts of C*, DFT's layers rebuild the face or react, so their saturation is unsure, and a real face may go on reacting.", "rev-vdW-DF2": 0.0, "r²SCAN+rVV10": 0.0, "optB88-vdW": 0.0, "RPBE": 0.0}, {"member": "γ-TiAl(110)", "note": "Any metal from the precursor by itself grows at this compound face's rates, though it would soon cover the face, so such growth may be false. The precursor's carbon has no sink in the model's main runs, so any that stays shuts the face, and limits the growth by assumption. A lack of deposition by the precursor alone, or a window's upper end, is therefore no sign that it's stable. In the other limit, if its carbon can also become graphite with no barrier, which may be too easy, the precursor alone first goes on depositing at 175 °C in rev-vdW-DF2. Only bare C atoms and chains become graphite, so any other fragments can jam the face, and delay that by over 100 K. TiCl3 leaves as fast as its vapour pressure in the model allows at 175 °C in rev-vdW-DF2; 200 °C in r²SCAN+rVV10; 225 °C in optB88-vdW. That rate is an upper bound, and the pressure can be several powers of ten off, so any etching, onset or end of growth there is unsure. At 75 °C in rev-vdW-DF2 the cycles don't settle, but swing, and their mean is given. Such swings need the model's uniform layer, and may not be real. In rev-vdW-DF2 at 350 to 400 °C a dose converts or removes nearly all of the main solid in the one layer within reach, so with a deeper reach it might go on. Near or below the simulated amounts of C* and I*, DFT's layers rebuild the face or react, so their saturation is unsure, and a real face may go on reacting.", "rev-vdW-DF2": 0.0, "r²SCAN+rVV10": 0.0, "optB88-vdW": 0.0, "RPBE": 0.0}], "agreement": {"margin": 25.0, "all methods but RPBE": {"on_each_member's_sign": {"agree": 0, "disagree": 0, "too_close_to_tell": 2}, "on_each_pair's_order": {"agree": 0, "disagree": 0, "too_close_to_tell": 1}}, "all methods": {"on_each_member's_sign": {"agree": 0, "disagree": 0, "too_close_to_tell": 2}, "on_each_pair's_order": {"agree": 0, "disagree": 0, "too_close_to_tell": 1}}, "r²SCAN+rVV10 against rev-vdW-DF2": {"on_each_member's_sign": {"agree": 0, "disagree": 0, "too_close_to_tell": 2}, "on_each_pair's_order": {"agree": 0, "disagree": 0, "too_close_to_tell": 1}, "mean_difference": 0.0, "mean_absolute_difference_as_percent_of_the_mean_size": null, "mean_absolute_difference_in_changes_between_members_as_percent_of_their_mean_size": null}, "optB88-vdW against rev-vdW-DF2": {"on_each_member's_sign": {"agree": 0, "disagree": 0, "too_close_to_tell": 2}, "on_each_pair's_order": {"agree": 0, "disagree": 0, "too_close_to_tell": 1}, "mean_difference": 0.0, "mean_absolute_difference_as_percent_of_the_mean_size": null, "mean_absolute_difference_in_changes_between_members_as_percent_of_their_mean_size": null}, "RPBE against rev-vdW-DF2": {"on_each_member's_sign": {"agree": 0, "disagree": 0, "too_close_to_tell": 2}, "on_each_pair's_order": {"agree": 0, "disagree": 0, "too_close_to_tell": 1}, "mean_difference": 0.0, "mean_absolute_difference_as_percent_of_the_mean_size": null, "mean_absolute_difference_in_changes_between_members_as_percent_of_their_mean_size": null}}}]}